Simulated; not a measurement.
{"material": "F-43m HfPdSn(110) on P6₃/mmc LiO(10-12)", "family": "junctions of semiconductors and insulators", "design": {"substrate": "LiO", "film": "HfPdSn", "fit": 1}, "method": "One abrupt interface between two stoichiometric slabs in vacuum, at 0 K, with the film strained to the substrate. Indices are on the axes of each space group's standard setting. Each crystal was relaxed beforehand in r²SCAN+rVV10 in VASP. The learned potential PET-MAD ranked its faces and endings, and with D3 chose the arrangement, and but for magnetic metals and some other magnets set the film's thinning and inner displacements and each slab's far face, which DFT holds as they are. r²SCAN+rVV10 in our DFT code (PAW, 480 eV, dipole correction) relaxed up to 6 Å on each side of the interface, and the same atoms of each slab alone, for up to three pairs of endings. The values are those of the pair with the highest work of separation less the cost of its two cuts, which is the potential's less what the bare slabs gain in DFT. Band edges are those of the unstrained bulk crystals in HSE06, plus any spin–orbit shift from r²SCAN in VASP, lined up by the atoms' potentials in each slab's middle, and followed to the interface along any field there.", "check_against_measurements": {"summary": "The valence offsets were compared with published measurements on 103 pairs, whatever face was measured, and the conduction offsets on 40, many of them derived from measured gaps. They were 0.91 and 0.93 eV off (root mean square). Half of the valence offsets were within 0.38 eV, but 19 missed by over 1 eV, and the worst by 3.9 eV. Sorted afterwards, those with a face that is said to be made neutral by a partly filled plane, or with a warning of a field, did no better than predicting no change, and those with a gap of over 6 eV were about 1.2 eV off. The work and the dipole are unchecked. About a fifth of the library was added after this comparison: most of its magnets, ordered alloys and semimetals, every crystal of over 24 atoms, and those with Pr, Nd or a noble gas.", "properties": {"valence offset": {"bar": "missed, with a mean error in a change of 0.92 eV, against a bar of 0.35 and 1.76 for predicting no change", "least_change_taken_as_resolved": "0.95 eV"}, "conduction offset": {"bar": "missed, with a mean error in a change of 0.70 eV, against a bar of 0.35 and 1.42 for predicting no change", "least_change_taken_as_resolved": "0.95 eV"}}}, "known_limit": "Our DFT code often warns that a k-mesh, which is shifted off Γ, lacks the crystal's symmetry. For 107 bulk crystals with that warning, the HSE06 gaps were within 0.1 eV of VASP's. Its effect on the slabs is untested.", "warnings": ["Nothing tests how far the two crystals would react in time, or whether this interface could be grown. Other faces, endings or oxygen contents can give very different values."], "caution": "Some of these results are doubtful; see the notes after them.", "substrate": {"formula": "LiO", "space_group": "P6_3/mmc", "lattice_lengths_A": [3.1, 3.1, 7.562], "face": "(10-12)", "cells_in_the_ending": 1, "outer_planes_before_relaxing": "O, LiO at 0.6 Å, Li₂O at 0.8 Å, Li at 1.2 Å", "on_the_relaxed_bare_face": "each element's outermost atom lies at a depth of 0.0 Å for O and 0.2 Å for Li", "hse06_gap_eV": 4.36, "r2scan_rvv10_gap_without_spin_orbit_coupling_eV": 2.72, "spin_orbit_coupling_included": false, "bare_ionisation_energy_eV": 6.34, "bare_electron_affinity_eV": 1.98}, "film": {"formula": "HfPdSn", "space_group": "F-43m", "lattice_lengths_A": [6.301, 6.301, 6.301], "face": "(110)", "cells_in_the_ending": 1, "outer_planes_before_relaxing": "HfPdSn, HfPdSn at 2.2 Å", "on_the_relaxed_bare_face": "each element's outermost atom lies at a depth of 0.0 Å for Sn, 0.3 Å for Pd and 0.3 Å for Hf", "note": "The lattice lengths are the unstrained crystal's, and the bare levels the strained film's.", "hse06_gap_eV": 0.58, "r2scan_rvv10_gap_without_spin_orbit_coupling_eV": 0.48, "spin_orbit_coupling_included": true, "bare_ionisation_energy_eV": 4.76, "bare_electron_affinity_eV": 4.17}, "fit": "2 cells of HfPdSn(110) on 2 of LiO(10-12), with [001] along [1-210], in 57.5 Å² and 188 atoms; the film is strained by +4.1% and −1.6% in the plane and −0.4% along its normal", "values": {"valence_offset_eV": 2.88, "conduction_offset_eV": -0.9, "work_of_separation_J_per_m2": 5.1, "shortest_distance_across_A": 1.93, "interface_dipole_eV": 1.29, "alignment": "straddling (type I), with the lower conduction edge in HfPdSn and the higher valence edge in HfPdSn"}, "standard_errors": {}, "definitions": {"valence_offset_eV": "The film's valence edge less the substrate's.", "conduction_offset_eV": "The film's conduction edge less the substrate's.", "work_of_separation_J_per_m2": "The energy to part the interface into two relaxed slabs, with the film still strained.", "shortest_distance_across_A": "The shortest distance between an atom of the substrate and one of the film.", "interface_dipole_eV": "How far joining raises the film's levels against the substrate's, from where a common vacuum level puts them."}, "search": ["the learned potential PET-MAD, with D3's dispersion, relaxed 32 placings of 2 pairs of endings, and has a work of separation of 5.32 J/m² for this one", "LiO ends, before relaxing and in one cell of its face, in O, LiO at 0.6 Å, Li₂O at 0.8 Å, Li at 1.2 Å", "HfPdSn ends, before relaxing and in one cell of its face, in HfPdSn, HfPdSn at 2.2 Å"], "other_endings": [], "bonding": "shortest distance across 1.93 Å (Hf–O, the film's atom first); contacts within 1.17 times their covalent radii and 0.7 Å of both atoms' shortest: Hf–O 10.4 per nm² at 1.93–2.10 Å, Sn–O 3.5 per nm² at 2.25 Å, Pd–Li 3.5 per nm² at 2.48–2.90 Å, Hf–Li 3.5 per nm² at 2.65–2.67 Å, Sn–Li 1.7 per nm² at 2.81 Å", "structure": {"cell_A": [[6.201, 0.0, 0.0], [0.0, 9.275, 0.0], [0.0, 0.0, 53.76]], "symbols": "O Li O Li Li O Li O O Li O Li Li O Li O O Li O Li Li O Li O O Li O Li Li O Li O O Li O Li Li O Li O O Li O Li Li O Li O O Li O Li Li O Li O O Li O Li Li O Li O O Li O Li Li O Li O O Li O Li Li O Li O O Li O Li Li O Li O O Li O Li Li O Li O O Li O Li Li O Li O O Li O Li Li O Li O O Li O Li Li O Li O O Li O Li Li O Li O Hf Pd Sn Hf Pd Sn Hf Pd Sn Hf Pd Sn Hf Pd Sn Hf Pd Sn Hf Pd Sn Hf Pd Sn Hf Pd Sn Hf Pd Sn Hf Pd Sn Hf Pd Sn Hf Pd Sn Hf Pd Sn Hf Pd Sn Hf Pd Sn Hf Pd Sn Hf Pd Sn Hf Pd Sn Hf Pd Sn", "substrate_atoms": 128, "positions_from_the_learned_potential_A": [[3.1, 1.16, 7.36], [1.56, 5.27, 7.59], [0.01, 6.24, 7.85], [1.54, 7.88, 8.01], [3.1, 2.79, 8.28], [3.1, 9.12, 8.12], [1.55, 0.95, 8.24], [0.01, 4.9, 8.62], [1.55, 2.67, 9.45], [3.1, 6.64, 9.76], [1.55, 7.76, 10.1], [3.1, 9.22, 10.13], [1.55, 4.55, 10.22], [1.55, 1.39, 10.26], [0.0, 2.48, 10.61], [1.55, 6.49, 10.94], [3.1, 4.19, 11.56], [1.55, 8.2, 11.99], [0.0, 0.07, 12.27], [1.55, 1.5, 12.35], [3.1, 6.14, 12.35], [3.1, 2.93, 12.43], [1.55, 4.08, 12.71], [0.0, 8.09, 13.16], [1.55, 5.74, 13.73], [3.1, 0.48, 14.17], [1.55, 1.62, 14.46], [3.1, 3.06, 14.54], [1.55, 7.69, 14.54], [1.55, 4.49, 14.62], [0.0, 5.63, 14.9], [1.55, 0.37, 15.35], [3.1, 7.3, 15.92], [1.55, 2.03, 16.36], [0.0, 3.18, 16.65], [1.55, 4.61, 16.73], [3.1, 9.25, 16.73], [3.1, 6.04, 16.81], [1.55, 7.19, 17.09], [0.0, 1.92, 17.54], [1.55, 8.85, 18.11], [3.1, 3.59, 18.55], [1.55, 4.73, 18.84], [3.1, 6.17, 18.92], [1.55, 1.53, 18.92], [1.55, 7.6, 19.0], [0.0, 8.74, 19.28], [1.56, 3.48, 19.71], [3.16, 1.11, 20.28], [1.55, 5.17, 20.72], [6.15, 6.22, 21.1], [1.5, 7.65, 21.28], [2.93, 3.09, 21.06], [3.13, 9.23, 21.3], [1.54, 1.0, 21.24], [6.17, 4.91, 21.91], [1.62, 2.49, 22.35], [3.08, 6.57, 23.14], [1.37, 7.49, 23.33], [4.97, 8.6, 24.45], [1.58, 4.29, 23.01], [0.04, 0.95, 24.85], [0.26, 1.7, 23.12], [1.43, 6.16, 24.07], [0.0, 1.16, 7.36], [4.66, 5.27, 7.59], [3.11, 6.24, 7.85], [4.64, 7.88, 8.01], [0.0, 2.79, 8.28], [6.2, 9.12, 8.12], [4.65, 0.95, 8.24], [3.11, 4.9, 8.62], [4.66, 2.67, 9.45], [0.0, 6.64, 9.76], [4.65, 7.76, 10.1], [6.2, 9.22, 10.13], [4.65, 4.55, 10.22], [4.65, 1.39, 10.26], [3.1, 2.48, 10.61], [4.65, 6.49, 10.94], [0.0, 4.19, 11.56], [4.65, 8.2, 11.99], [3.1, 0.07, 12.27], [4.65, 1.5, 12.35], [6.2, 6.14, 12.35], [6.2, 2.93, 12.43], [4.65, 4.08, 12.71], [3.1, 8.09, 13.16], [4.65, 5.74, 13.73], [6.2, 0.48, 14.17], [4.65, 1.62, 14.46], [6.2, 3.06, 14.54], [4.65, 7.69, 14.54], [4.65, 4.49, 14.62], [3.1, 5.63, 14.9], [4.65, 0.37, 15.35], [6.2, 7.3, 15.92], [4.65, 2.03, 16.36], [3.1, 3.18, 16.65], [4.65, 4.61, 16.73], [6.2, 9.25, 16.73], [6.2, 6.04, 16.81], [4.65, 7.19, 17.09], [3.1, 1.92, 17.54], [4.65, 8.85, 18.11], [6.2, 3.59, 18.55], [4.65, 4.73, 18.84], [6.2, 6.17, 18.92], [4.65, 1.53, 18.92], [4.65, 7.6, 19.0], [3.1, 8.74, 19.28], [4.65, 3.47, 19.73], [6.17, 1.1, 20.27], [4.63, 5.1, 20.72], [3.12, 6.29, 21.16], [4.64, 7.73, 20.97], [0.21, 3.1, 21.05], [6.19, 9.18, 21.26], [4.7, 1.05, 21.44], [3.12, 4.97, 21.95], [4.65, 2.29, 22.97], [6.06, 6.44, 23.05], [3.39, 0.41, 24.48], [1.6, 8.99, 24.36], [4.63, 4.22, 23.04], [4.62, 4.07, 25.01], [2.97, 1.34, 22.86], [4.65, 6.81, 24.24], [1.23, 3.8, 46.09], [5.93, 6.11, 46.15], [4.32, 3.79, 46.4], [4.4, 1.47, 44.07], [2.85, 3.79, 43.98], [1.34, 1.47, 44.01], [1.28, 3.79, 41.8], [5.95, 1.47, 41.8], [4.42, 3.79, 41.79], [4.38, 6.11, 39.58], [2.85, 3.79, 39.58], [1.32, 1.47, 39.58], [1.28, 3.79, 37.36], [5.95, 1.47, 37.36], [4.42, 3.79, 37.36], [4.38, 1.47, 35.14], [2.85, 3.79, 35.14], [1.32, 6.1, 35.14], [1.28, 3.79, 32.92], [5.95, 6.1, 32.92], [4.42, 3.79, 32.92], [4.38, 1.47, 30.72], [2.84, 3.8, 30.73], [1.34, 1.47, 30.73], [1.23, 3.8, 28.53], [5.95, 1.49, 28.57], [4.4, 3.75, 28.5], [4.52, 1.98, 24.94], [2.7, 3.82, 26.41], [1.46, 1.49, 26.54], [1.23, 8.43, 46.09], [5.93, 1.48, 46.15], [4.32, 8.43, 46.4], [4.4, 6.11, 44.07], [2.85, 8.42, 43.98], [1.34, 6.11, 44.01], [1.28, 8.42, 41.8], [5.95, 6.1, 41.8], [4.42, 8.42, 41.79], [4.38, 1.47, 39.58], [2.85, 8.42, 39.58], [1.32, 6.1, 39.58], [1.28, 8.42, 37.36], [5.95, 6.1, 37.36], [4.42, 8.42, 37.36], [4.38, 6.11, 35.14], [2.85, 8.42, 35.14], [1.32, 1.47, 35.14], [1.28, 8.42, 32.92], [5.95, 1.47, 32.92], [4.42, 8.42, 32.92], [4.41, 6.1, 30.64], [2.86, 8.41, 30.72], [1.32, 6.11, 30.7], [1.28, 8.44, 28.54], [5.97, 6.1, 28.39], [4.48, 8.44, 28.5], [4.57, 5.84, 25.9], [2.84, 8.49, 26.49], [1.56, 6.2, 26.28]], "relaxed_positions_A": [[3.1, 1.16, 7.36], [1.56, 5.27, 7.59], [0.01, 6.24, 7.85], [1.54, 7.88, 8.01], [3.1, 2.79, 8.28], [3.1, 9.12, 8.12], [1.55, 0.95, 8.24], [0.01, 4.9, 8.62], [1.55, 2.67, 9.45], [3.1, 6.64, 9.76], [1.55, 7.76, 10.1], [3.1, 9.22, 10.13], [1.55, 4.55, 10.22], [1.55, 1.39, 10.26], [0.0, 2.48, 10.61], [1.55, 6.49, 10.94], [3.1, 4.19, 11.56], [1.55, 8.2, 11.99], [0.0, 0.07, 12.27], [1.55, 1.5, 12.35], [3.1, 6.14, 12.35], [3.1, 2.93, 12.43], [1.55, 4.08, 12.71], [0.0, 8.09, 13.16], [1.55, 5.74, 13.73], [3.1, 0.48, 14.17], [1.55, 1.62, 14.46], [3.1, 3.06, 14.54], [1.55, 7.69, 14.54], [1.55, 4.49, 14.62], [0.0, 5.63, 14.9], [1.55, 0.37, 15.35], [3.1, 7.3, 15.92], [1.55, 2.03, 16.36], [0.0, 3.18, 16.65], [1.55, 4.61, 16.73], [3.1, 9.25, 16.73], [3.1, 6.04, 16.81], [1.55, 7.19, 17.09], [0.0, 1.92, 17.54], [1.55, 8.85, 18.11], [3.1, 3.59, 18.55], [1.55, 4.73, 18.84], [3.1, 6.17, 18.92], [1.55, 1.53, 18.92], [1.55, 7.6, 19.0], [0.0, 8.74, 19.28], [1.56, 3.49, 19.7], [3.17, 1.11, 20.28], [1.56, 5.16, 20.78], [6.15, 6.23, 21.11], [1.51, 7.64, 21.36], [2.94, 3.08, 21.09], [3.15, 9.24, 21.29], [1.54, 0.99, 21.27], [6.17, 4.92, 21.91], [1.64, 2.5, 22.35], [3.1, 6.58, 23.21], [1.41, 7.48, 23.33], [5.0, 8.6, 24.54], [1.62, 4.27, 23.13], [0.06, 0.93, 24.89], [0.31, 1.78, 23.26], [1.48, 6.15, 24.12], [0.0, 1.16, 7.36], [4.66, 5.27, 7.59], [3.11, 6.24, 7.85], [4.64, 7.88, 8.01], [0.0, 2.79, 8.28], [6.2, 9.12, 8.12], [4.65, 0.95, 8.24], [3.11, 4.9, 8.62], [4.66, 2.67, 9.45], [0.0, 6.64, 9.76], [4.65, 7.76, 10.1], [6.2, 9.22, 10.13], [4.65, 4.55, 10.22], [4.65, 1.39, 10.26], [3.1, 2.48, 10.61], [4.65, 6.49, 10.94], [0.0, 4.19, 11.56], [4.65, 8.2, 11.99], [3.1, 0.07, 12.27], [4.65, 1.5, 12.35], [6.2, 6.14, 12.35], [6.2, 2.93, 12.43], [4.65, 4.08, 12.71], [3.1, 8.09, 13.16], [4.65, 5.74, 13.73], [6.2, 0.48, 14.17], [4.65, 1.62, 14.46], [6.2, 3.06, 14.54], [4.65, 7.69, 14.54], [4.65, 4.49, 14.62], [3.1, 5.63, 14.9], [4.65, 0.37, 15.35], [6.2, 7.3, 15.92], [4.65, 2.03, 16.36], [3.1, 3.18, 16.65], [4.65, 4.61, 16.73], [6.2, 9.25, 16.73], [6.2, 6.04, 16.81], [4.65, 7.19, 17.09], [3.1, 1.92, 17.54], [4.65, 8.85, 18.11], [6.2, 3.59, 18.55], [4.65, 4.73, 18.84], [6.2, 6.17, 18.92], [4.65, 1.53, 18.92], [4.65, 7.6, 19.0], [3.1, 8.74, 19.28], [4.65, 3.47, 19.71], [6.18, 1.09, 20.26], [4.64, 5.09, 20.74], [3.14, 6.29, 21.16], [4.65, 7.7, 21.03], [0.22, 3.08, 21.11], [6.2, 9.16, 21.21], [4.74, 1.04, 21.5], [3.13, 4.98, 21.95], [4.7, 2.29, 23.01], [6.11, 6.42, 23.13], [3.43, 0.44, 24.49], [1.63, 8.96, 24.4], [4.63, 4.21, 23.1], [4.59, 4.07, 25.01], [3.0, 1.38, 22.92], [4.69, 6.8, 24.27], [1.13, 3.79, 46.1], [5.83, 6.11, 46.16], [4.23, 3.78, 46.41], [4.3, 1.46, 44.08], [2.75, 3.78, 43.99], [1.24, 1.46, 44.02], [1.19, 3.78, 41.81], [5.86, 1.46, 41.81], [4.33, 3.78, 41.8], [4.29, 6.1, 39.59], [2.75, 3.78, 39.59], [1.23, 1.46, 39.58], [1.19, 3.78, 37.37], [5.86, 1.46, 37.37], [4.33, 3.78, 37.37], [4.29, 1.46, 35.15], [2.75, 3.78, 35.15], [1.23, 6.1, 35.15], [1.19, 3.78, 32.93], [5.86, 6.1, 32.93], [4.33, 3.78, 32.93], [4.28, 1.47, 30.72], [2.74, 3.79, 30.73], [1.24, 1.46, 30.74], [1.15, 3.79, 28.49], [5.88, 1.47, 28.55], [4.32, 3.75, 28.5], [4.54, 1.97, 25.01], [2.64, 3.78, 26.39], [1.45, 1.46, 26.57], [1.13, 8.42, 46.1], [5.83, 1.47, 46.16], [4.23, 8.42, 46.41], [4.3, 6.1, 44.08], [2.75, 8.42, 43.99], [1.24, 6.1, 44.02], [1.19, 8.42, 41.81], [5.86, 6.1, 41.81], [4.33, 8.41, 41.8], [4.29, 1.46, 39.59], [2.75, 8.41, 39.59], [1.23, 6.1, 39.58], [1.19, 8.42, 37.37], [5.86, 6.1, 37.37], [4.33, 8.41, 37.37], [4.29, 6.1, 35.15], [2.75, 8.41, 35.15], [1.23, 1.46, 35.15], [1.19, 8.42, 32.93], [5.86, 1.46, 32.93], [4.33, 8.41, 32.93], [4.32, 6.09, 30.66], [2.76, 8.41, 30.74], [1.24, 6.1, 30.71], [1.22, 8.43, 28.53], [5.9, 6.09, 28.42], [4.43, 8.44, 28.58], [4.54, 5.82, 25.93], [2.87, 8.47, 26.5], [1.56, 6.19, 26.37]], "largest_force_eV_per_A": 0.027}, "notes_on_the_results": {"warnings": ["The joined cell has next to no gap in r²SCAN, so the offsets depend on how the states there are filled.", "The joined cell has rearranged, moving an atom of O in LiO by 3.1 Å and an atom of Hf in HfPdSn by 1.4 Å, and another search could end elsewhere.", "The crystals have begun to react or mix, and the values include that. These atoms have lost at least half of their shortest bonds to their own crystal, and are bonded to the other: 5 O of LiO (from O to Hf)."]}, "run_times": ["structure search with the learned potential PET-MAD and D3 (188 atoms): 677 s on 16 vCPUs (AMD EPYC).", "r²SCAN+rVV10 potentials and edges of a bulk crystal in our DFT code, 2 runs (3 to 8 atoms): 4 to 12 s each on 16 vCPUs (AMD EPYC, Intel Xeon).", "HSE06 band edges of a bulk crystal in our DFT code, 2 runs (3 to 8 atoms): 3 to 8 s each on 16 vCPUs (AMD EPYC).", "r²SCAN+rVV10 relaxation of a slab in our DFT code, 3 runs (60 to 188 atoms): 85 to 1,115 s each on 16 vCPUs (AMD EPYC, Intel Xeon).", "r²SCAN+rVV10 single point of a slab in our DFT code, 3 runs (60 to 188 atoms): 24 to 559 s each on 16 vCPUs (AMD EPYC, Intel Xeon)."]}